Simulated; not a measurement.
{"material": "P-31c Ti₆O(10-10) on P6₃mc ZnO(10-10)", "family": "metals on semiconductors and insulators", "design": {"substrate": "ZnO", "film": "Ti6O", "fit": 1}, "method": "One abrupt interface between two stoichiometric slabs in vacuum, at 0 K, with the film strained to the substrate. Indices are on the axes of each space group's standard setting. Each crystal was relaxed beforehand in r²SCAN+rVV10 in VASP. The learned potential PET-MAD ranked its faces and endings, and with D3 chose the arrangement, and but for magnetic metals and some other magnets set the film's thinning and inner displacements and each slab's far face, which DFT holds as they are. r²SCAN+rVV10 in our DFT code (PAW, 480 eV, dipole correction) relaxed up to 6 Å on each side of the interface, and the same atoms of each slab alone, for up to three pairs of endings. The values are those of the pair with the highest work of separation less the cost of its two cuts, which is the potential's less what the bare slabs gain in DFT. Band edges are those of the unstrained bulk crystals in HSE06, plus any spin–orbit shift from r²SCAN in VASP, lined up by the atoms' potentials in each slab's middle, and followed to the interface along any field there.", "check_against_measurements": {"summary": "The barriers were compared with published measurements on 249 pairs, whatever face was measured and with a pair's two barriers related by its measured gap, and were 0.45 eV off for electrons and 0.53 for holes (root mean square), with the largest misses on wide gaps. Their differences between two substrates under one metal beat predicting none, though for electrons only narrowly without the gaps of over 5 eV, but those between two metals on one substrate didn't: they were 0.44 eV off against 0.38, though 70% of those measured at 0.2 eV or more had the right sign. The works were compared with those of 62 pairs, mostly from liquid drops on ceramics or glass and then raised by 28% (the median by which the solid metals' calculated surface energies exceed their liquids' measured surface tensions), and were 0.76 J/m² too high on average, most of all on nitrides, SiC and diamond, and their differences were worse than predicting none (1.04 against 0.54 J/m²). The dipole is unchecked. Where two metals' barriers were calculated to differ by 0.65 eV or more, the measured difference was typically a third of that, so a ranking of metals is the calculation's, and may not hold in real contacts. The 25 electron barriers that were calculated at 0.6 eV or less, with 1.5 eV or more for holes, were 0.5 eV too low on average. About a fifth of the library was added after this comparison: most of its magnets, ordered alloys and semimetals, every crystal of over 24 atoms, and those with Pr, Nd or a noble gas. Eleven electron barriers with those metals, seven of them Cr's, were then 0.77 eV off, or 0.43 without Cr on BN, which was 2.2 eV too low. Three more were stopped unfinished.", "properties": {"electron barrier": {"bar": "missed, with an error in a change of substrate of 0.63 eV, against a bar of 0.40 and 1.31 for predicting no change", "least_change_taken_as_resolved": "0.65 eV"}, "hole barrier": {"bar": "missed, with an error in a change of substrate of 0.80 eV, against a bar of 0.40 and 1.71 for predicting no change", "least_change_taken_as_resolved": "0.8 eV"}}, "failed": {"a barrier's change between two metals on one substrate": "an error of 0.44 eV, against a bar of 0.40 and 0.38 for predicting no change", "work of separation": "an error in a change of 1.04 J/m², against a bar of 0.45 and 0.54 for predicting no change"}}, "known_limit": "Against measurements of liquid metals on crystals with a gap, this method's works of separation did worse than predicting no change. They are those of ideal, clean faces, and can be many times the measured ones, above all on diamond, SiC and nitrides.", "warnings": ["Nothing tests how far the two crystals would react in time, or whether this interface could be grown. Other faces, endings or oxygen contents can give very different values."], "caution": "Some of these results are doubtful; see the notes after them.", "substrate": {"formula": "ZnO", "space_group": "P6_3mc", "lattice_lengths_A": [3.232, 3.232, 5.202], "face": "(10-10)", "cells_in_the_ending": 1, "outer_planes_before_relaxing": "ZnO, ZnO at 0.9 Å, ZnO at 2.8 Å", "on_the_relaxed_bare_face": "each element's outermost atom lies at a depth of 0.0 Å for O and 0.3 Å for Zn", "hse06_gap_eV": 2.52, "r2scan_rvv10_gap_without_spin_orbit_coupling_eV": 1.19, "spin_orbit_coupling_included": true, "bare_ionisation_energy_eV": 7.07, "bare_electron_affinity_eV": 4.55}, "film": {"formula": "Ti6O", "space_group": "P-31c", "lattice_lengths_A": [5.097, 5.097, 9.437], "face": "(10-10)", "cells_in_the_ending": 1, "outer_planes_before_relaxing": "Ti₄, Ti₄O at 1.5 Å, Ti₄O at 3.0 Å", "on_the_relaxed_bare_face": "each element's outermost atom lies at a depth of 0.0 Å for Ti and 1.2 Å for O", "note": "The lattice lengths are the unstrained crystal's, and the bare levels the strained film's.", "bare_work_function_eV": 3.32}, "fit": "1 cell of Ti₆O(10-10) on 3 of ZnO(10-10), with [1-210] along [0001], in 50.4 Å² and 138 atoms; the film is strained by +2.7% and +2.1% in the plane and −1.4% along its normal", "values": {"electron_barrier_eV": -0.37, "hole_barrier_eV": 2.9, "work_of_separation_J_per_m2": 3.24, "shortest_distance_across_A": 1.89, "interface_dipole_eV": -0.86}, "standard_errors": {"electron_barrier_eV": 0.37, "hole_barrier_eV": 0.37, "interface_dipole_eV": 0.37}, "definitions": {"electron_barrier_eV": "The substrate's conduction edge less the Fermi level.", "hole_barrier_eV": "The Fermi level less the substrate's valence edge.", "work_of_separation_J_per_m2": "The energy to part the interface into two relaxed slabs, with the film still strained.", "shortest_distance_across_A": "The shortest distance between an atom of the substrate and one of the film.", "interface_dipole_eV": "How far joining raises the film's levels against the substrate's, from where a common vacuum level puts them.", "standard_errors": "Rough allowances for tied endings, a field in a slab, charge in r²SCAN's bands or a semimetal's gap on the k-mesh. They aren't statistical, and leave out the method's own error."}, "search": ["the learned potential PET-MAD, with D3's dispersion, relaxed 32 placings of 3 pairs of endings, and has a work of separation of 3.47 J/m² for this one", "ZnO ends, before relaxing and in one cell of its face, in ZnO, ZnO at 0.9 Å, ZnO at 2.8 Å", "Ti₆O ends, before relaxing and in one cell of its face, in Ti₄, Ti₄O at 1.5 Å, Ti₄O at 3.0 Å"], "other_endings": ["in the same DFT with Ti₆O ending in Ti₂, Ti₄O at 1.5 Å, Ti₄O at 3.0 Å (the cut goes through a plane of Ti₄, and leaves it partly filled, with Ti₂), which ranks 0.11 J/m² behind: electron barrier −0.28 eV, hole barrier 2.80 eV, dipole −0.96 eV and work of separation 3.26 J/m², with a bare work function of 3.31 eV for Ti₆O and Ti–O nearest across (its joined cell's furthest atom, of Zn, moved 2.38 Å; less sure, for charge in r²SCAN's own bands, a negative barrier, a rearranged joined cell and the start of a reaction or of mixing)", "in the same DFT with Ti₆O ending in Ti₄O, Ti₄O at 1.5 Å, Ti₄ at 2.9 Å, which ranks 0.36 J/m² behind: electron barrier −0.56 eV, hole barrier 3.08 eV, dipole −0.70 eV and work of separation 2.89 J/m², with a bare work function of 3.29 eV for Ti₆O and Ti–O nearest across (its joined cell's furthest atom, of Zn, moved 0.54 Å; less sure, for charge in r²SCAN's own bands and a negative barrier)"], "bonding": "shortest distance across 1.89 Å (Ti–O, the film's atom first); contacts within 1.17 times their covalent radii and 0.7 Å of both atoms' shortest: Ti–O 11.9 per nm² at 1.89–2.35 Å, Ti–Zn 21.8 per nm² at 2.51–3.13 Å", "structure": {"cell_A": [[0.0, 5.202, 0.0], [-9.696, 0.0, 0.0], [0.0, 0.0, 48.0]], "symbols": "Zn O Zn O Zn O Zn O Zn O Zn O Zn O Zn O Zn O Zn O Zn O Zn O Zn O Zn O Zn O Zn O Zn O Zn O Zn O Zn O Zn O Zn O Zn O Zn O Zn O Zn O Zn O Zn O Zn O Zn O Zn O Zn O Zn O Zn O Zn O Zn O Zn O Zn O Zn O Zn O Zn O Zn O Zn O Zn O Zn O Zn O Zn O Zn O Ti Ti O Ti Ti Ti Ti O Ti Ti Ti Ti Ti Ti Ti Ti O Ti Ti Ti Ti O Ti Ti Ti Ti Ti Ti Ti Ti O Ti Ti Ti Ti O Ti Ti Ti Ti Ti Ti", "substrate_atoms": 96, "positions_from_the_learned_potential_A": [[-4.86, 5.03, 7.61], [-4.85, 3.22, 7.29], [-3.23, 2.61, 8.09], [-3.24, 0.64, 8.22], [-3.23, 5.19, 10.12], [-3.23, 3.23, 10.05], [-4.85, 2.62, 10.97], [-4.85, 0.64, 11.0], [-4.85, 0.0, 12.85], [-4.85, 3.23, 12.85], [-3.23, 2.6, 13.78], [-3.23, 0.63, 13.78], [-3.23, 0.0, 15.65], [-3.23, 3.23, 15.65], [-4.85, 2.6, 16.58], [-4.85, 0.63, 16.58], [-4.85, 0.0, 18.45], [-4.85, 3.23, 18.45], [-3.23, 2.6, 19.38], [-3.23, 0.63, 19.38], [-3.23, 0.0, 21.25], [-3.23, 3.23, 21.25], [-4.85, 2.6, 22.18], [-4.85, 0.63, 22.18], [-4.89, 5.14, 23.98], [-4.87, 3.18, 24.09], [-6.46, 2.66, 25.11], [-6.45, 0.67, 24.96], [-3.26, 4.75, 26.56], [-3.19, 2.83, 26.76], [-4.67, 2.32, 27.96], [-4.71, 0.27, 27.8], [-1.62, 5.03, 7.61], [-1.62, 3.22, 7.29], [-0.0, 2.61, 8.09], [-0.01, 0.64, 8.22], [-0.0, 5.19, 10.12], [-0.0, 3.23, 10.05], [-1.62, 2.62, 10.97], [-1.62, 0.64, 11.0], [-1.62, 0.0, 12.85], [-1.62, 3.23, 12.85], [-0.0, 2.6, 13.78], [-0.0, 0.63, 13.78], [-0.0, 0.0, 15.65], [-0.0, 3.23, 15.65], [-1.62, 2.6, 16.58], [-1.62, 0.63, 16.58], [-1.62, 0.0, 18.45], [-1.62, 3.23, 18.45], [-0.0, 2.6, 19.38], [-0.0, 0.63, 19.38], [-0.0, 0.0, 21.25], [-0.0, 3.23, 21.25], [-1.62, 2.6, 22.18], [-1.62, 0.63, 22.18], [-1.59, 5.13, 23.97], [-1.6, 3.16, 24.07], [-3.22, 2.42, 24.85], [-3.24, 0.46, 24.9], [-0.05, 5.19, 26.76], [-0.12, 3.22, 26.9], [-1.66, 2.41, 28.0], [-1.8, 0.26, 27.82], [-8.09, 5.03, 7.61], [-8.08, 3.22, 7.29], [-6.47, 2.61, 8.09], [-6.47, 0.64, 8.22], [-6.47, 5.19, 10.12], [-6.47, 3.23, 10.05], [-8.08, 2.62, 10.97], [-8.08, 0.64, 11.0], [-8.08, 0.0, 12.85], [-8.08, 3.23, 12.85], [-6.46, 2.6, 13.78], [-6.46, 0.63, 13.78], [-6.46, 0.0, 15.65], [-6.46, 3.23, 15.65], [-8.08, 2.6, 16.58], [-8.08, 0.63, 16.58], [-8.08, 0.0, 18.45], [-8.08, 3.23, 18.45], [-6.46, 2.6, 19.38], [-6.46, 0.63, 19.38], [-6.46, 0.0, 21.25], [-6.46, 3.23, 21.25], [-8.08, 2.6, 22.18], [-8.08, 0.63, 22.18], [-8.09, 0.0, 24.02], [-8.05, 3.23, 24.13], [-9.68, 2.59, 25.02], [-0.02, 0.61, 24.96], [-6.48, 0.1, 26.75], [-6.32, 3.32, 27.12], [-8.24, 2.96, 28.14], [-8.13, 0.88, 27.53], [-0.83, 3.97, 40.65], [-8.2, 0.84, 40.65], [-9.37, 2.4, 40.71], [-3.37, 0.87, 40.68], [-5.68, 3.95, 40.68], [-0.98, 1.49, 39.39], [-8.06, 3.32, 39.38], [-4.52, 5.01, 39.39], [-3.24, 3.28, 39.28], [-5.79, 1.53, 39.28], [-3.27, 0.61, 37.89], [-5.77, 4.2, 37.89], [-0.92, 4.12, 37.86], [-8.13, 0.69, 37.86], [-0.93, 1.51, 36.44], [-8.1, 3.31, 36.43], [-9.37, 5.01, 36.43], [-3.24, 3.23, 36.43], [-5.8, 1.59, 36.42], [-0.94, 4.16, 35.0], [-8.09, 0.65, 35.0], [-4.52, 2.41, 34.99], [-3.27, 0.71, 34.98], [-5.76, 4.1, 34.99], [-3.27, 3.21, 33.49], [-5.79, 1.58, 33.53], [-0.95, 1.6, 33.57], [-8.08, 3.22, 33.58], [-0.89, 4.14, 32.15], [-8.15, 0.67, 32.16], [-9.36, 2.42, 32.17], [-3.23, 0.59, 32.04], [-5.78, 4.23, 32.05], [-0.93, 1.74, 30.71], [-8.08, 3.19, 30.77], [-4.59, 5.02, 30.53], [-3.31, 3.24, 30.54], [-5.76, 1.57, 30.7], [-3.24, 0.54, 29.23], [-5.9, 4.15, 29.15], [-0.93, 4.51, 29.46], [-8.08, 0.54, 29.38]], "relaxed_positions_A": [[-4.86, 5.03, 7.61], [-4.85, 3.22, 7.29], [-3.23, 2.61, 8.09], [-3.24, 0.64, 8.22], [-3.23, 5.19, 10.12], [-3.23, 3.23, 10.05], [-4.85, 2.62, 10.97], [-4.85, 0.64, 11.0], [-4.85, 0.0, 12.85], [-4.85, 3.23, 12.85], [-3.23, 2.6, 13.78], [-3.23, 0.63, 13.78], [-3.23, 0.0, 15.65], [-3.23, 3.23, 15.65], [-4.85, 2.6, 16.58], [-4.85, 0.63, 16.58], [-4.85, 0.0, 18.45], [-4.85, 3.23, 18.45], [-3.23, 2.6, 19.38], [-3.23, 0.63, 19.38], [-3.23, 0.0, 21.25], [-3.23, 3.23, 21.25], [-4.85, 2.6, 22.18], [-4.85, 0.63, 22.18], [-4.9, 5.15, 23.99], [-4.88, 3.18, 24.09], [-6.46, 2.68, 25.15], [-6.44, 0.69, 24.98], [-3.25, 4.77, 26.57], [-3.19, 2.86, 26.74], [-4.62, 2.38, 28.01], [-4.67, 0.32, 27.78], [-1.62, 5.03, 7.61], [-1.62, 3.22, 7.29], [-0.0, 2.61, 8.09], [-0.01, 0.64, 8.22], [-0.0, 5.19, 10.12], [-0.0, 3.23, 10.05], [-1.62, 2.62, 10.97], [-1.62, 0.64, 11.0], [-1.62, 0.0, 12.85], [-1.62, 3.23, 12.85], [0.0, 2.6, 13.78], [0.0, 0.63, 13.78], [0.0, 0.0, 15.65], [0.0, 3.23, 15.65], [-1.62, 2.6, 16.58], [-1.62, 0.63, 16.58], [-1.62, 0.0, 18.45], [-1.62, 3.23, 18.45], [0.0, 2.6, 19.38], [0.0, 0.63, 19.38], [0.0, 0.0, 21.25], [0.0, 3.23, 21.25], [-1.62, 2.6, 22.18], [-1.62, 0.63, 22.18], [-1.58, 5.12, 23.98], [-1.6, 3.16, 24.05], [-3.23, 2.42, 24.85], [-3.23, 0.46, 24.89], [-0.05, 5.18, 26.76], [-0.13, 3.21, 26.91], [-1.69, 2.38, 28.0], [-1.78, 0.23, 27.82], [-8.09, 5.03, 7.61], [-8.08, 3.22, 7.29], [-6.47, 2.61, 8.09], [-6.47, 0.64, 8.22], [-6.47, 5.19, 10.12], [-6.47, 3.23, 10.05], [-8.08, 2.62, 10.97], [-8.08, 0.64, 11.0], [-8.08, 0.0, 12.85], [-8.08, 3.23, 12.85], [-6.46, 2.6, 13.78], [-6.46, 0.63, 13.78], [-6.46, 0.0, 15.65], [-6.46, 3.23, 15.65], [-8.08, 2.6, 16.58], [-8.08, 0.63, 16.58], [-8.08, 0.0, 18.45], [-8.08, 3.23, 18.45], [-6.46, 2.6, 19.38], [-6.46, 0.63, 19.38], [-6.46, 0.0, 21.25], [-6.46, 3.23, 21.25], [-8.08, 2.6, 22.18], [-8.08, 0.63, 22.18], [-8.07, 0.01, 24.04], [-8.05, 3.23, 24.13], [-9.68, 2.59, 25.03], [-0.02, 0.62, 24.95], [-6.45, 0.14, 26.79], [-6.32, 3.36, 27.14], [-8.25, 2.96, 28.13], [-8.14, 0.86, 27.52], [-0.84, 3.95, 40.66], [-8.21, 0.83, 40.66], [-9.37, 2.39, 40.72], [-3.38, 0.85, 40.69], [-5.69, 3.93, 40.68], [-0.99, 1.47, 39.4], [-8.07, 3.3, 39.39], [-4.53, 4.99, 39.4], [-3.25, 3.26, 39.29], [-5.8, 1.52, 39.28], [-3.27, 0.59, 37.9], [-5.78, 4.19, 37.9], [-0.92, 4.11, 37.86], [-8.13, 0.67, 37.87], [-0.94, 1.49, 36.44], [-8.11, 3.29, 36.44], [-9.38, 4.99, 36.44], [-3.25, 3.21, 36.43], [-5.8, 1.57, 36.43], [-0.95, 4.14, 35.01], [-8.1, 0.63, 35.0], [-4.53, 2.39, 35.0], [-3.28, 0.69, 34.99], [-5.77, 4.09, 34.99], [-3.27, 3.19, 33.5], [-5.81, 1.57, 33.54], [-0.98, 1.58, 33.59], [-8.07, 3.22, 33.59], [-0.92, 4.12, 32.17], [-8.16, 0.69, 32.16], [-9.37, 2.4, 32.21], [-3.23, 0.56, 32.06], [-5.82, 4.24, 32.07], [-0.96, 1.75, 30.73], [-8.13, 3.18, 30.76], [-4.6, 5.03, 30.55], [-3.31, 3.26, 30.53], [-5.8, 1.58, 30.7], [-3.24, 0.5, 29.23], [-5.94, 4.15, 29.2], [-0.9, 4.4, 29.45], [-8.09, 0.55, 29.38]], "largest_force_eV_per_A": 0.015}, "notes_on_the_results": {"warnings": ["The Fermi level has reached r²SCAN's own conduction band, whose carriers hold it back, so the barriers are less sure. The edges are read just behind the relaxed atoms.", "A negative barrier's size isn't reliable, since the edges were corrected after the charge had settled, and the k-mesh misses the band's extremum. It means that there is little or no barrier, and that the other is about the gap."]}, "run_times": ["structure search with the learned potential PET-MAD and D3 (138 atoms): 283 s on 16 vCPUs (AMD EPYC).", "r²SCAN+rVV10 potentials and edges of a bulk crystal in our DFT code (4 atoms): 4 s on 16 vCPUs (AMD EPYC).", "HSE06 band edges of a bulk crystal in our DFT code (4 atoms): 13 s on 16 vCPUs (Intel Xeon).", "r²SCAN+rVV10 relaxation of a slab in our DFT code, 7 runs (42 to 138 atoms): 66 to 691 s each on 16 vCPUs (AMD EPYC, Intel Xeon).", "r²SCAN+rVV10 single point of a slab in our DFT code, 7 runs (42 to 138 atoms): 53 to 743 s each on 16 vCPUs (AMD EPYC, Intel Xeon)."]}